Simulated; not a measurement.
{"series": "Thermal ALD from Ir(C2H4)2Cp and H2", "what_changes": "the film or its face", "about": "These values are gathered from the members' own records, and the series may have further members that aren't given here. A pair of members is compared in the methods that have both. The methods disagree on it if two put it in opposite orders, each by more than any stated margin, and it's otherwise too close to tell if one is within that margin. Signs are counted likewise. A percentage is null where the mean size is within the margin. Agreement between methods doesn't show that they're right.", "quantities": [{"quantity": "the lowest temperature at which the film grows, limited or not, in K", "methods_and_checks": ["Our own mean-field simulations of thermal ALD on one face of the film, every 25 °C from 50 to 650 °C, with rate constants from plane-wave DFT: rev-vdW-DF2's structures and vibrations, and each functional's single points. Doses are 10 Pa of the precursor for 2 s and 100 Pa of each co-reactant for 10 s. optB88-vdW is close kin to rev-vdW-DF2, and RPBE has no dispersion, which can give a molecule a false barrier to landing. The model has only the film's own surface and buries free carbon only where a quantity says so, so it can miss the decomposition that ends a real window. It assumes that by-products never return, so that an uphill cycle can run, that a dose of Si or B limits itself, and that just one layer of a compound film can react in a cycle, and mixes freely. It also assumes that H and a co-reactant's own species don't crowd the precursor's, though in DFT's layers they do. Many windows rest on that, so a note gives rev-vdW-DF2's value with shared crowding where it differs. Each cycle has its own list of steps, whose choice can change a carbon-bearing precursor's growth hundreds of times, and decide whether there is any. A full layer can jam, since a step's products need their whole size in it, which can give a false lack of growth. Growth can be very sensitive to those sizes: making one residue 7% smaller cut one cycle's a hundredfold, and giving fragments that differ only in H their own sizes, in place of one, moved some onsets by over 200 K, in several functionals alike. Growth counts as the film's where it's near its composition, the precursor doesn't go on depositing with its residues, and no one foreign solid stays favoured, with over one atom a nm² of its foreign elements on the face, through all the doses (in unlimited growth, the precursor's) of the last cycle, or of most of the last ones where they swing. One usually is after some dose, so a real film may be impure. Growth doesn't count as self-limited where a longer dose of the precursor, or of a co-reactant with Al or Zn, was found to raise the deposit steeply, to several layers. All four functionals put every checked deposition from a halide, a carbonyl or RuO4 too far uphill, by about half of its enthalpy's mean size, so a lack of growth, or etching, may be false even where they agree. This model missed our pass mark against published processes (70% of each outcome right, and temperatures within 50 K, better than guessing their median and 75% in order). So did an earlier version, whose cases guided its changes. It ran at its own doses, on flat faces, and is fitted to no case, but wasn't built blind to any. Growth counted, self-limited or not, at any temperature that the paper tried, unless one foreign solid stayed favoured. The figures are rev-vdW-DF2's. Its new cases are too few for a pass. Of 6 processes that grew the metal, it grew it in 3, but all of those are just old cases with one more dose. In 6 that grew an oxide or a nitride, it grew no metal, but nothing else either. For 7 precursors, its temperatures of decomposition were a mean 219 K from the published ones (42% of the absolute temperature; +162 K with its sign), or 120 K (23%; +40 K) if their carbon can become graphite, against 85 K for guessing their median. Many of the published ones are only upper bounds, and one is disputed. On the old cases, which are no test of the changes, it grew the metal in 19 of the 24 that did (RPBE in 4, and rev-vdW-DF2 in 2 if every adsorbate crowds every other), and wrongly in 3 of the 11 that didn't. It was off by 78 K (16%; +58 K) in 18 lowest reported temperatures of growth, against 47 K for guessing, and by 267 K (50%; +255 K) in 8 of decomposition, or 126 K (24%; +37 K) with graphite, against 86 K. Temperatures outside 50 to 650 °C count as those ends, and without graphite 9 of the 15 precursors didn't decompose below 650 °C. Most of the processes that grew the metal burn the ligands of Ru, Rh or Ir, and none confirms the model's growth from a chloride, or of a silicide or an aluminide. The model also missed our pass mark on published processes for Co, Cu, Ni, Pt, W and four nitrides, with no silicide or aluminide among them. They were listed beforehand, but the model was then changed after runs on closely related cycles, and a few weren't calculated. In rev-vdW-DF2 it grew the metal in 13 of 15 that did (7 if every adsorbate crowds every other, and 4 in RPBE), though two of those were only a Cu precursor's own decomposition. The count stayed at 13 until more of nitrogen's steps were added, which made it 14, but that came after these results had been seen, so the gain is no test. It grew the metal in just 2 of 12 more that had been set aside as poorer tests. It grew a conducting nitride in 2 of 10 that did, and only from 450 °C. Of 28 that gave an oxide, another nitride or nothing, it wrongly grew the conductor in 11 (4 with that crowding), and nothing in 14. With O₂ or O₃ as the only co-reactant, all 12 processes of Co, Cu, Ni and W really gave oxides, but it gave the metal in 7. It was off by a mean 122 K (23% of the absolute temperature; +89 K with its sign) in 11 lowest reported temperatures of growth, most of all on the nitrides, against 79 K for guessing their median. In 11 temperatures of decomposition, many only bounds and none on Cu or Ni, it was off by 264 K (51%; +264 K), or 135 K (26%; +84 K) with graphite, against 66 K. Those figures count as 650 °C the 2 that didn't grow below that, and the 7 that didn't decompose (1 with graphite)."], "members": [{"member": "Ir(100)", "note": "None up to 923 K in RPBE. With shared crowding, 623 K. At 350 °C rev-vdW-DF2 favours solid C after Ir(C2H4)2Cp, by 1.08 eV an atom. The model keeps such atoms on top, for another dose to remove, so a real film may be less pure, or that solid. The precursor's carbon has no sink in the model's main runs, so any that stays shuts the face, and limits the growth by assumption. A lack of deposition by the precursor alone, or a window's upper end, is therefore no sign that it's stable. In the other limit, if its carbon can also become graphite with no barrier, which may be too easy, the precursor alone first goes on depositing at 250 °C in rev-vdW-DF2. Only bare C atoms and chains become graphite, so any other fragments can jam the face, and delay that by over 100 K.", "rev-vdW-DF2": 548.0, "r²SCAN+rVV10": 523.0, "optB88-vdW": 498.0}, {"member": "Ir(111)", "note": "None up to 923 K in rev-vdW-DF2 and RPBE. The cycles already deposit from 598 K in rev-vdW-DF2 (solid C) and 573 K in optB88-vdW (solid C), and only the favouring of that solid keeps this from counting. How much of it would form wasn't calculated. The precursor's carbon has no sink in the model's main runs, so any that stays shuts the face, and limits the growth by assumption. A lack of deposition by the precursor alone, or a window's upper end, is therefore no sign that it's stable. In the other limit, if its carbon can also become graphite with no barrier, which may be too easy, the precursor alone first goes on depositing at 400 °C in rev-vdW-DF2. Only bare C atoms and chains become graphite, so any other fragments can jam the face, and delay that by over 100 K.", "r²SCAN+rVV10": 498.0, "optB88-vdW": 898.0}, {"member": "Ir(211)", "note": "Perhaps lower in rev-vdW-DF2, r²SCAN+rVV10, optB88-vdW and RPBE. At 275 °C rev-vdW-DF2 favours solid C after Ir(C2H4)2Cp, by 1.11 eV an atom. The model keeps such atoms on top, for another dose to remove, so a real film may be less pure, or that solid. In the model all sites are alike, and each fragment and top has the best place that was found, so on this face every site can act as the step's edge, and the terraces have no paths of their own. As the precursor lands, a ligand already lets go of much of its hold on the metal, so its binding includes that, and its first barriers aren't those of the whole molecule. Whether a search finds such a form is partly chance, and can make similar precursors' binding differ by over 2 eV. The precursor's carbon has no sink in the model's main runs, so any that stays shuts the face, and limits the growth by assumption. A lack of deposition by the precursor alone, or a window's upper end, is therefore no sign that it's stable. In the other limit, if its carbon can also become graphite with no barrier, which may be too easy, the precursor alone first goes on depositing at 400 °C in rev-vdW-DF2. Only bare C atoms and chains become graphite, so any other fragments can jam the face, and delay that by over 100 K. At 225 °C in rev-vdW-DF2; 225 °C in r²SCAN+rVV10 the cycles don't settle, but swing, and their mean is given. Such swings need the model's uniform layer, and may not be real.", "rev-vdW-DF2": 323.0, "r²SCAN+rVV10": 323.0, "optB88-vdW": 323.0, "RPBE": 323.0}], "agreement": {"margin": 25.0, "all methods but RPBE": {"on_each_member's_sign": {"agree": 3, "disagree": 0}, "on_each_pair's_order": {"agree": 2, "disagree": 0, "too_close_to_tell": 1}}, "all methods": {"on_each_member's_sign": {"agree": 3, "disagree": 0}, "on_each_pair's_order": {"agree": 2, "disagree": 0, "too_close_to_tell": 1}}, "optB88-vdW against r²SCAN+rVV10": {"on_each_member's_sign": {"agree": 3, "disagree": 0}, "on_each_pair's_order": {"agree": 2, "disagree": 0, "too_close_to_tell": 1}, "mean_difference": 125.0, "mean_absolute_difference_as_percent_of_the_mean_size": 31.6, "mean_absolute_difference_in_changes_between_members_as_percent_of_their_mean_size": 212.5}, "rev-vdW-DF2 against r²SCAN+rVV10": {"on_each_member's_sign": {"agree": 2, "disagree": 0}, "on_each_pair's_order": {"agree": 1, "disagree": 0}, "mean_difference": 12.5, "mean_absolute_difference_as_percent_of_the_mean_size": 3.0, "mean_absolute_difference_in_changes_between_members_as_percent_of_their_mean_size": 12.5}}}, {"quantity": "the lowest temperature at which one dose of the precursor by itself leaves a C atom a nm² in broken ligands, in K", "methods_and_checks": ["Our own mean-field simulations of thermal ALD on one face of the film, every 25 °C from 50 to 650 °C, with rate constants from plane-wave DFT: rev-vdW-DF2's structures and vibrations, and each functional's single points. Doses are 10 Pa of the precursor for 2 s and 100 Pa of each co-reactant for 10 s. optB88-vdW is close kin to rev-vdW-DF2, and RPBE has no dispersion, which can give a molecule a false barrier to landing. The model has only the film's own surface and buries free carbon only where a quantity says so, so it can miss the decomposition that ends a real window. It assumes that by-products never return, so that an uphill cycle can run, that a dose of Si or B limits itself, and that just one layer of a compound film can react in a cycle, and mixes freely. It also assumes that H and a co-reactant's own species don't crowd the precursor's, though in DFT's layers they do. Many windows rest on that, so a note gives rev-vdW-DF2's value with shared crowding where it differs. Each cycle has its own list of steps, whose choice can change a carbon-bearing precursor's growth hundreds of times, and decide whether there is any. A full layer can jam, since a step's products need their whole size in it, which can give a false lack of growth. Growth can be very sensitive to those sizes: making one residue 7% smaller cut one cycle's a hundredfold, and giving fragments that differ only in H their own sizes, in place of one, moved some onsets by over 200 K, in several functionals alike. Growth counts as the film's where it's near its composition, the precursor doesn't go on depositing with its residues, and no one foreign solid stays favoured, with over one atom a nm² of its foreign elements on the face, through all the doses (in unlimited growth, the precursor's) of the last cycle, or of most of the last ones where they swing. One usually is after some dose, so a real film may be impure. Growth doesn't count as self-limited where a longer dose of the precursor, or of a co-reactant with Al or Zn, was found to raise the deposit steeply, to several layers. All four functionals put every checked deposition from a halide, a carbonyl or RuO4 too far uphill, by about half of its enthalpy's mean size, so a lack of growth, or etching, may be false even where they agree. This model missed our pass mark against published processes (70% of each outcome right, and temperatures within 50 K, better than guessing their median and 75% in order). So did an earlier version, whose cases guided its changes. It ran at its own doses, on flat faces, and is fitted to no case, but wasn't built blind to any. Growth counted, self-limited or not, at any temperature that the paper tried, unless one foreign solid stayed favoured. The figures are rev-vdW-DF2's. Its new cases are too few for a pass. Of 6 processes that grew the metal, it grew it in 3, but all of those are just old cases with one more dose. In 6 that grew an oxide or a nitride, it grew no metal, but nothing else either. For 7 precursors, its temperatures of decomposition were a mean 219 K from the published ones (42% of the absolute temperature; +162 K with its sign), or 120 K (23%; +40 K) if their carbon can become graphite, against 85 K for guessing their median. Many of the published ones are only upper bounds, and one is disputed. On the old cases, which are no test of the changes, it grew the metal in 19 of the 24 that did (RPBE in 4, and rev-vdW-DF2 in 2 if every adsorbate crowds every other), and wrongly in 3 of the 11 that didn't. It was off by 78 K (16%; +58 K) in 18 lowest reported temperatures of growth, against 47 K for guessing, and by 267 K (50%; +255 K) in 8 of decomposition, or 126 K (24%; +37 K) with graphite, against 86 K. Temperatures outside 50 to 650 °C count as those ends, and without graphite 9 of the 15 precursors didn't decompose below 650 °C. Most of the processes that grew the metal burn the ligands of Ru, Rh or Ir, and none confirms the model's growth from a chloride, or of a silicide or an aluminide. The model also missed our pass mark on published processes for Co, Cu, Ni, Pt, W and four nitrides, with no silicide or aluminide among them. They were listed beforehand, but the model was then changed after runs on closely related cycles, and a few weren't calculated. In rev-vdW-DF2 it grew the metal in 13 of 15 that did (7 if every adsorbate crowds every other, and 4 in RPBE), though two of those were only a Cu precursor's own decomposition. The count stayed at 13 until more of nitrogen's steps were added, which made it 14, but that came after these results had been seen, so the gain is no test. It grew the metal in just 2 of 12 more that had been set aside as poorer tests. It grew a conducting nitride in 2 of 10 that did, and only from 450 °C. Of 28 that gave an oxide, another nitride or nothing, it wrongly grew the conductor in 11 (4 with that crowding), and nothing in 14. With O₂ or O₃ as the only co-reactant, all 12 processes of Co, Cu, Ni and W really gave oxides, but it gave the metal in 7. It was off by a mean 122 K (23% of the absolute temperature; +89 K with its sign) in 11 lowest reported temperatures of growth, most of all on the nitrides, against 79 K for guessing their median. In 11 temperatures of decomposition, many only bounds and none on Cu or Ni, it was off by 264 K (51%; +264 K), or 135 K (26%; +84 K) with graphite, against 66 K. Those figures count as 650 °C the 2 that didn't grow below that, and the 7 that didn't decompose (1 with graphite)."], "members": [{"member": "Ir(100)", "note": "None up to 923 K in RPBE. Perhaps lower in rev-vdW-DF2, r²SCAN+rVV10 and optB88-vdW. The precursor's carbon has no sink in the model's main runs, so any that stays shuts the face, and limits the growth by assumption. A lack of deposition by the precursor alone, or a window's upper end, is therefore no sign that it's stable. In the other limit, if its carbon can also become graphite with no barrier, which may be too easy, the precursor alone first goes on depositing at 250 °C in rev-vdW-DF2. Only bare C atoms and chains become graphite, so any other fragments can jam the face, and delay that by over 100 K.", "rev-vdW-DF2": 323.0, "r²SCAN+rVV10": 323.0, "optB88-vdW": 323.0}, {"member": "Ir(111)", "note": "None up to 923 K in RPBE. Perhaps lower in rev-vdW-DF2, r²SCAN+rVV10 and optB88-vdW. The precursor's carbon has no sink in the model's main runs, so any that stays shuts the face, and limits the growth by assumption. A lack of deposition by the precursor alone, or a window's upper end, is therefore no sign that it's stable. In the other limit, if its carbon can also become graphite with no barrier, which may be too easy, the precursor alone first goes on depositing at 400 °C in rev-vdW-DF2. Only bare C atoms and chains become graphite, so any other fragments can jam the face, and delay that by over 100 K.", "rev-vdW-DF2": 323.0, "r²SCAN+rVV10": 323.0, "optB88-vdW": 323.0}, {"member": "Ir(211)", "note": "Perhaps lower in rev-vdW-DF2, r²SCAN+rVV10, optB88-vdW and RPBE. In the model all sites are alike, and each fragment and top has the best place that was found, so on this face every site can act as the step's edge, and the terraces have no paths of their own. As the precursor lands, a ligand already lets go of much of its hold on the metal, so its binding includes that, and its first barriers aren't those of the whole molecule. Whether a search finds such a form is partly chance, and can make similar precursors' binding differ by over 2 eV. The precursor's carbon has no sink in the model's main runs, so any that stays shuts the face, and limits the growth by assumption. A lack of deposition by the precursor alone, or a window's upper end, is therefore no sign that it's stable. In the other limit, if its carbon can also become graphite with no barrier, which may be too easy, the precursor alone first goes on depositing at 400 °C in rev-vdW-DF2. Only bare C atoms and chains become graphite, so any other fragments can jam the face, and delay that by over 100 K.", "rev-vdW-DF2": 323.0, "r²SCAN+rVV10": 323.0, "optB88-vdW": 323.0, "RPBE": 323.0}], "agreement": {"margin": 25.0, "all methods but RPBE": {"on_each_member's_sign": {"agree": 3, "disagree": 0}, "on_each_pair's_order": {"agree": 0, "disagree": 0, "too_close_to_tell": 3}}, "all methods": {"on_each_member's_sign": {"agree": 3, "disagree": 0}, "on_each_pair's_order": {"agree": 0, "disagree": 0, "too_close_to_tell": 3}}, "r²SCAN+rVV10 against rev-vdW-DF2": {"on_each_member's_sign": {"agree": 3, "disagree": 0}, "on_each_pair's_order": {"agree": 0, "disagree": 0, "too_close_to_tell": 3}, "mean_difference": 0.0, "mean_absolute_difference_as_percent_of_the_mean_size": 0.0, "mean_absolute_difference_in_changes_between_members_as_percent_of_their_mean_size": null}, "optB88-vdW against rev-vdW-DF2": {"on_each_member's_sign": {"agree": 3, "disagree": 0}, "on_each_pair's_order": {"agree": 0, "disagree": 0, "too_close_to_tell": 3}, "mean_difference": 0.0, "mean_absolute_difference_as_percent_of_the_mean_size": 0.0, "mean_absolute_difference_in_changes_between_members_as_percent_of_their_mean_size": null}}}, {"quantity": "the lowest temperature at which the precursor by itself goes on depositing if its carbon can also become graphite with no barrier, in K", "methods_and_checks": ["Our own mean-field simulations of thermal ALD on one face of the film, every 25 °C from 50 to 650 °C, with rate constants from plane-wave DFT: rev-vdW-DF2's structures and vibrations, and each functional's single points. Doses are 10 Pa of the precursor for 2 s and 100 Pa of each co-reactant for 10 s. optB88-vdW is close kin to rev-vdW-DF2, and RPBE has no dispersion, which can give a molecule a false barrier to landing. The model has only the film's own surface and buries free carbon only where a quantity says so, so it can miss the decomposition that ends a real window. It assumes that by-products never return, so that an uphill cycle can run, that a dose of Si or B limits itself, and that just one layer of a compound film can react in a cycle, and mixes freely. It also assumes that H and a co-reactant's own species don't crowd the precursor's, though in DFT's layers they do. Many windows rest on that, so a note gives rev-vdW-DF2's value with shared crowding where it differs. Each cycle has its own list of steps, whose choice can change a carbon-bearing precursor's growth hundreds of times, and decide whether there is any. A full layer can jam, since a step's products need their whole size in it, which can give a false lack of growth. Growth can be very sensitive to those sizes: making one residue 7% smaller cut one cycle's a hundredfold, and giving fragments that differ only in H their own sizes, in place of one, moved some onsets by over 200 K, in several functionals alike. Growth counts as the film's where it's near its composition, the precursor doesn't go on depositing with its residues, and no one foreign solid stays favoured, with over one atom a nm² of its foreign elements on the face, through all the doses (in unlimited growth, the precursor's) of the last cycle, or of most of the last ones where they swing. One usually is after some dose, so a real film may be impure. Growth doesn't count as self-limited where a longer dose of the precursor, or of a co-reactant with Al or Zn, was found to raise the deposit steeply, to several layers. All four functionals put every checked deposition from a halide, a carbonyl or RuO4 too far uphill, by about half of its enthalpy's mean size, so a lack of growth, or etching, may be false even where they agree. This model missed our pass mark against published processes (70% of each outcome right, and temperatures within 50 K, better than guessing their median and 75% in order). So did an earlier version, whose cases guided its changes. It ran at its own doses, on flat faces, and is fitted to no case, but wasn't built blind to any. Growth counted, self-limited or not, at any temperature that the paper tried, unless one foreign solid stayed favoured. The figures are rev-vdW-DF2's. Its new cases are too few for a pass. Of 6 processes that grew the metal, it grew it in 3, but all of those are just old cases with one more dose. In 6 that grew an oxide or a nitride, it grew no metal, but nothing else either. For 7 precursors, its temperatures of decomposition were a mean 219 K from the published ones (42% of the absolute temperature; +162 K with its sign), or 120 K (23%; +40 K) if their carbon can become graphite, against 85 K for guessing their median. Many of the published ones are only upper bounds, and one is disputed. On the old cases, which are no test of the changes, it grew the metal in 19 of the 24 that did (RPBE in 4, and rev-vdW-DF2 in 2 if every adsorbate crowds every other), and wrongly in 3 of the 11 that didn't. It was off by 78 K (16%; +58 K) in 18 lowest reported temperatures of growth, against 47 K for guessing, and by 267 K (50%; +255 K) in 8 of decomposition, or 126 K (24%; +37 K) with graphite, against 86 K. Temperatures outside 50 to 650 °C count as those ends, and without graphite 9 of the 15 precursors didn't decompose below 650 °C. Most of the processes that grew the metal burn the ligands of Ru, Rh or Ir, and none confirms the model's growth from a chloride, or of a silicide or an aluminide. The model also missed our pass mark on published processes for Co, Cu, Ni, Pt, W and four nitrides, with no silicide or aluminide among them. They were listed beforehand, but the model was then changed after runs on closely related cycles, and a few weren't calculated. In rev-vdW-DF2 it grew the metal in 13 of 15 that did (7 if every adsorbate crowds every other, and 4 in RPBE), though two of those were only a Cu precursor's own decomposition. The count stayed at 13 until more of nitrogen's steps were added, which made it 14, but that came after these results had been seen, so the gain is no test. It grew the metal in just 2 of 12 more that had been set aside as poorer tests. It grew a conducting nitride in 2 of 10 that did, and only from 450 °C. Of 28 that gave an oxide, another nitride or nothing, it wrongly grew the conductor in 11 (4 with that crowding), and nothing in 14. With O₂ or O₃ as the only co-reactant, all 12 processes of Co, Cu, Ni and W really gave oxides, but it gave the metal in 7. It was off by a mean 122 K (23% of the absolute temperature; +89 K with its sign) in 11 lowest reported temperatures of growth, most of all on the nitrides, against 79 K for guessing their median. In 11 temperatures of decomposition, many only bounds and none on Cu or Ni, it was off by 264 K (51%; +264 K), or 135 K (26%; +84 K) with graphite, against 66 K. Those figures count as 650 °C the 2 that didn't grow below that, and the 7 that didn't decompose (1 with graphite)."], "members": [{"member": "Ir(100)", "note": "No temperature can be given in RPBE. With shared crowding, 573 K. The precursor's carbon has no sink in the model's main runs, so any that stays shuts the face, and limits the growth by assumption. A lack of deposition by the precursor alone, or a window's upper end, is therefore no sign that it's stable. In the other limit, if its carbon can also become graphite with no barrier, which may be too easy, the precursor alone first goes on depositing at 250 °C in rev-vdW-DF2. Only bare C atoms and chains become graphite, so any other fragments can jam the face, and delay that by over 100 K.", "rev-vdW-DF2": 523.0, "r²SCAN+rVV10": 573.0, "optB88-vdW": 523.0}, {"member": "Ir(111)", "note": "No temperature can be given in RPBE. The precursor's carbon has no sink in the model's main runs, so any that stays shuts the face, and limits the growth by assumption. A lack of deposition by the precursor alone, or a window's upper end, is therefore no sign that it's stable. In the other limit, if its carbon can also become graphite with no barrier, which may be too easy, the precursor alone first goes on depositing at 400 °C in rev-vdW-DF2. Only bare C atoms and chains become graphite, so any other fragments can jam the face, and delay that by over 100 K.", "rev-vdW-DF2": 673.0, "r²SCAN+rVV10": 698.0, "optB88-vdW": 673.0}, {"member": "Ir(211)", "note": "Perhaps lower in r²SCAN+rVV10. In the model all sites are alike, and each fragment and top has the best place that was found, so on this face every site can act as the step's edge, and the terraces have no paths of their own. As the precursor lands, a ligand already lets go of much of its hold on the metal, so its binding includes that, and its first barriers aren't those of the whole molecule. Whether a search finds such a form is partly chance, and can make similar precursors' binding differ by over 2 eV. The precursor's carbon has no sink in the model's main runs, so any that stays shuts the face, and limits the growth by assumption. A lack of deposition by the precursor alone, or a window's upper end, is therefore no sign that it's stable. In the other limit, if its carbon can also become graphite with no barrier, which may be too easy, the precursor alone first goes on depositing at 400 °C in rev-vdW-DF2. Only bare C atoms and chains become graphite, so any other fragments can jam the face, and delay that by over 100 K.", "rev-vdW-DF2": 673.0, "r²SCAN+rVV10": 323.0, "optB88-vdW": 673.0, "RPBE": 623.0}], "agreement": {"margin": 25.0, "all methods but RPBE": {"on_each_member's_sign": {"agree": 3, "disagree": 0}, "on_each_pair's_order": {"agree": 1, "disagree": 1, "too_close_to_tell": 1}}, "all methods": {"on_each_member's_sign": {"agree": 3, "disagree": 0}, "on_each_pair's_order": {"agree": 1, "disagree": 1, "too_close_to_tell": 1}}, "r²SCAN+rVV10 against rev-vdW-DF2": {"on_each_member's_sign": {"agree": 3, "disagree": 0}, "on_each_pair's_order": {"agree": 1, "disagree": 1, "too_close_to_tell": 1}, "mean_difference": -91.7, "mean_absolute_difference_as_percent_of_the_mean_size": 22.7, "mean_absolute_difference_in_changes_between_members_as_percent_of_their_mean_size": 266.7}, "optB88-vdW against rev-vdW-DF2": {"on_each_member's_sign": {"agree": 3, "disagree": 0}, "on_each_pair's_order": {"agree": 2, "disagree": 0, "too_close_to_tell": 1}, "mean_difference": 0.0, "mean_absolute_difference_as_percent_of_the_mean_size": 0.0, "mean_absolute_difference_in_changes_between_members_as_percent_of_their_mean_size": 0.0}}}, {"quantity": "the width of the film's window of self-limited growth up to 400 °C, in K (25 for each temperature in it)", "methods_and_checks": ["Our own mean-field simulations of thermal ALD on one face of the film, every 25 °C from 50 to 650 °C, with rate constants from plane-wave DFT: rev-vdW-DF2's structures and vibrations, and each functional's single points. Doses are 10 Pa of the precursor for 2 s and 100 Pa of each co-reactant for 10 s. optB88-vdW is close kin to rev-vdW-DF2, and RPBE has no dispersion, which can give a molecule a false barrier to landing. The model has only the film's own surface and buries free carbon only where a quantity says so, so it can miss the decomposition that ends a real window. It assumes that by-products never return, so that an uphill cycle can run, that a dose of Si or B limits itself, and that just one layer of a compound film can react in a cycle, and mixes freely. It also assumes that H and a co-reactant's own species don't crowd the precursor's, though in DFT's layers they do. Many windows rest on that, so a note gives rev-vdW-DF2's value with shared crowding where it differs. Each cycle has its own list of steps, whose choice can change a carbon-bearing precursor's growth hundreds of times, and decide whether there is any. A full layer can jam, since a step's products need their whole size in it, which can give a false lack of growth. Growth can be very sensitive to those sizes: making one residue 7% smaller cut one cycle's a hundredfold, and giving fragments that differ only in H their own sizes, in place of one, moved some onsets by over 200 K, in several functionals alike. Growth counts as the film's where it's near its composition, the precursor doesn't go on depositing with its residues, and no one foreign solid stays favoured, with over one atom a nm² of its foreign elements on the face, through all the doses (in unlimited growth, the precursor's) of the last cycle, or of most of the last ones where they swing. One usually is after some dose, so a real film may be impure. Growth doesn't count as self-limited where a longer dose of the precursor, or of a co-reactant with Al or Zn, was found to raise the deposit steeply, to several layers. All four functionals put every checked deposition from a halide, a carbonyl or RuO4 too far uphill, by about half of its enthalpy's mean size, so a lack of growth, or etching, may be false even where they agree. This model missed our pass mark against published processes (70% of each outcome right, and temperatures within 50 K, better than guessing their median and 75% in order). So did an earlier version, whose cases guided its changes. It ran at its own doses, on flat faces, and is fitted to no case, but wasn't built blind to any. Growth counted, self-limited or not, at any temperature that the paper tried, unless one foreign solid stayed favoured. The figures are rev-vdW-DF2's. Its new cases are too few for a pass. Of 6 processes that grew the metal, it grew it in 3, but all of those are just old cases with one more dose. In 6 that grew an oxide or a nitride, it grew no metal, but nothing else either. For 7 precursors, its temperatures of decomposition were a mean 219 K from the published ones (42% of the absolute temperature; +162 K with its sign), or 120 K (23%; +40 K) if their carbon can become graphite, against 85 K for guessing their median. Many of the published ones are only upper bounds, and one is disputed. On the old cases, which are no test of the changes, it grew the metal in 19 of the 24 that did (RPBE in 4, and rev-vdW-DF2 in 2 if every adsorbate crowds every other), and wrongly in 3 of the 11 that didn't. It was off by 78 K (16%; +58 K) in 18 lowest reported temperatures of growth, against 47 K for guessing, and by 267 K (50%; +255 K) in 8 of decomposition, or 126 K (24%; +37 K) with graphite, against 86 K. Temperatures outside 50 to 650 °C count as those ends, and without graphite 9 of the 15 precursors didn't decompose below 650 °C. Most of the processes that grew the metal burn the ligands of Ru, Rh or Ir, and none confirms the model's growth from a chloride, or of a silicide or an aluminide. The model also missed our pass mark on published processes for Co, Cu, Ni, Pt, W and four nitrides, with no silicide or aluminide among them. They were listed beforehand, but the model was then changed after runs on closely related cycles, and a few weren't calculated. In rev-vdW-DF2 it grew the metal in 13 of 15 that did (7 if every adsorbate crowds every other, and 4 in RPBE), though two of those were only a Cu precursor's own decomposition. The count stayed at 13 until more of nitrogen's steps were added, which made it 14, but that came after these results had been seen, so the gain is no test. It grew the metal in just 2 of 12 more that had been set aside as poorer tests. It grew a conducting nitride in 2 of 10 that did, and only from 450 °C. Of 28 that gave an oxide, another nitride or nothing, it wrongly grew the conductor in 11 (4 with that crowding), and nothing in 14. With O₂ or O₃ as the only co-reactant, all 12 processes of Co, Cu, Ni and W really gave oxides, but it gave the metal in 7. It was off by a mean 122 K (23% of the absolute temperature; +89 K with its sign) in 11 lowest reported temperatures of growth, most of all on the nitrides, against 79 K for guessing their median. In 11 temperatures of decomposition, many only bounds and none on Cu or Ni, it was off by 264 K (51%; +264 K), or 135 K (26%; +84 K) with graphite, against 66 K. Those figures count as 650 °C the 2 that didn't grow below that, and the 7 that didn't decompose (1 with graphite)."], "members": [{"member": "Ir(100)", "note": "With shared crowding, 75 K. The precursor's own deposition leaves 0 K of rev-vdW-DF2's window if its carbon can also become graphite with no barrier. At 350 °C rev-vdW-DF2 favours solid C after Ir(C2H4)2Cp, by 1.08 eV an atom. The model keeps such atoms on top, for another dose to remove, so a real film may be less pure, or that solid. The precursor's carbon has no sink in the model's main runs, so any that stays shuts the face, and limits the growth by assumption. A lack of deposition by the precursor alone, or a window's upper end, is therefore no sign that it's stable. In the other limit, if its carbon can also become graphite with no barrier, which may be too easy, the precursor alone first goes on depositing at 250 °C in rev-vdW-DF2. Only bare C atoms and chains become graphite, so any other fragments can jam the face, and delay that by over 100 K.", "rev-vdW-DF2": 150.0, "r²SCAN+rVV10": 175.0, "optB88-vdW": 200.0, "RPBE": 0.0}, {"member": "Ir(111)", "note": "The precursor's carbon has no sink in the model's main runs, so any that stays shuts the face, and limits the growth by assumption. A lack of deposition by the precursor alone, or a window's upper end, is therefore no sign that it's stable. In the other limit, if its carbon can also become graphite with no barrier, which may be too easy, the precursor alone first goes on depositing at 400 °C in rev-vdW-DF2. Only bare C atoms and chains become graphite, so any other fragments can jam the face, and delay that by over 100 K.", "rev-vdW-DF2": 0.0, "r²SCAN+rVV10": 200.0, "optB88-vdW": 0.0, "RPBE": 0.0}, {"member": "Ir(211)", "note": "With shared crowding, 100 K. The precursor's own deposition leaves 250 K of rev-vdW-DF2's window if its carbon can also become graphite with no barrier. At 275 °C rev-vdW-DF2 favours solid C after Ir(C2H4)2Cp, by 1.11 eV an atom. The model keeps such atoms on top, for another dose to remove, so a real film may be less pure, or that solid. In the model all sites are alike, and each fragment and top has the best place that was found, so on this face every site can act as the step's edge, and the terraces have no paths of their own. As the precursor lands, a ligand already lets go of much of its hold on the metal, so its binding includes that, and its first barriers aren't those of the whole molecule. Whether a search finds such a form is partly chance, and can make similar precursors' binding differ by over 2 eV. The precursor's carbon has no sink in the model's main runs, so any that stays shuts the face, and limits the growth by assumption. A lack of deposition by the precursor alone, or a window's upper end, is therefore no sign that it's stable. In the other limit, if its carbon can also become graphite with no barrier, which may be too easy, the precursor alone first goes on depositing at 400 °C in rev-vdW-DF2. Only bare C atoms and chains become graphite, so any other fragments can jam the face, and delay that by over 100 K. At 225 °C in rev-vdW-DF2; 225 °C in r²SCAN+rVV10 the cycles don't settle, but swing, and their mean is given. Such swings need the model's uniform layer, and may not be real.", "rev-vdW-DF2": 275.0, "r²SCAN+rVV10": 275.0, "optB88-vdW": 375.0, "RPBE": 375.0}], "agreement": {"margin": 25.0, "all methods but RPBE": {"on_each_member's_sign": {"agree": 2, "disagree": 0, "too_close_to_tell": 1}, "on_each_pair's_order": {"agree": 2, "disagree": 0, "too_close_to_tell": 1}}, "all methods": {"on_each_member's_sign": {"agree": 1, "disagree": 0, "too_close_to_tell": 2}, "on_each_pair's_order": {"agree": 2, "disagree": 0, "too_close_to_tell": 1}}, "r²SCAN+rVV10 against rev-vdW-DF2": {"on_each_member's_sign": {"agree": 2, "disagree": 0, "too_close_to_tell": 1}, "on_each_pair's_order": {"agree": 2, "disagree": 0, "too_close_to_tell": 1}, "mean_difference": 75.0, "mean_absolute_difference_as_percent_of_the_mean_size": 52.9, "mean_absolute_difference_in_changes_between_members_as_percent_of_their_mean_size": 72.7}, "optB88-vdW against rev-vdW-DF2": {"on_each_member's_sign": {"agree": 2, "disagree": 0, "too_close_to_tell": 1}, "on_each_pair's_order": {"agree": 3, "disagree": 0}, "mean_difference": 50.0, "mean_absolute_difference_as_percent_of_the_mean_size": 35.3, "mean_absolute_difference_in_changes_between_members_as_percent_of_their_mean_size": 36.4}, "RPBE against rev-vdW-DF2": {"on_each_member's_sign": {"agree": 1, "disagree": 0, "too_close_to_tell": 2}, "on_each_pair's_order": {"agree": 2, "disagree": 0, "too_close_to_tell": 1}, "mean_difference": -16.7, "mean_absolute_difference_as_percent_of_the_mean_size": 58.8, "mean_absolute_difference_in_changes_between_members_as_percent_of_their_mean_size": 90.9}}}]}